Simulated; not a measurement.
{"formula": "BaSr4Cu2N4", "space_group": "P4/ncc", "property": "elastic stiffness", "method": {"name": "r²SCAN, from the stresses under strains of about 2% with the atoms relaxed, at 0 K", "program": "dft", "known_error": "In our tests of r²SCAN on semiconductors and insulators without moments, the bulk modulus was typically 6% from the measured one (167 crystals), and the shear modulus 4%, mostly too high (57). The strained cells have tetrahedra with Blöchl's correction."}, "notes": ["The constants are the independent ones, in Voigt's notation, with x along a and y in the plane of a and b.", "The first three moduli are a polycrystal's, as Hill's means of Reuss's and Voigt's bounds, and they give the sound speeds and the Debye temperature. The hydrostatic bulk modulus is a single crystal's, in the limit of zero pressure. The minimum conductivity is Cahill's estimate of what vibrations alone would carry in the same solid fully disordered, at high temperature, and isn't the crystal's.", "An elastically stable crystal can still have unstable vibrations."], "caution": "The crystal's structure or ground state is in some doubt; see the notes after the results.", "structure": {"origin_choice": 2, "cell": {"a": 8.734, "c": 12.632}, "sites": [["Ba", "4c", 0.25, 0.25, 0.1549], ["Sr", "16g", 0.0798, 0.6318, 0.0931], ["Cu", "8f", 0.0939, 0.9061, 0.25], ["N", "16g", 0.059, 0.6342, 0.8916]], "relaxed_in": "r²SCAN", "starting_structure": "a guess, made by putting other elements into another crystal's structure, and relaxing or resizing it with learned potentials"}, "values": {"bulk_modulus_GPa": 56.1, "shear_modulus_GPa": 25.9, "young_modulus_GPa": 67.4, "poisson_ratio": 0.3, "elastically_stable": true, "elastic_constants_GPa": {"C11": 85.8, "C12": 42.6, "C13": 33.5, "C33": 116, "C44": 21.8, "C66": 30.0}, "density_g_per_cm3": 4.63, "hydrostatic_bulk_modulus_GPa": 55.9, "bulk_modulus_bounds_GPa": [55.9, 56.4], "shear_modulus_bounds_GPa": [25.3, 26.6], "universal_anisotropy_index": 0.28, "bulk_over_shear_modulus": 2.16, "young_moduli_along_x_y_z_GPa": [61.9, 61.9, 98.9], "linear_compressibilities_along_x_y_z_per_TPa": [6.53, 6.53, 4.83], "longitudinal_sound_speed_km_per_s": 4.43, "transverse_sound_speed_km_per_s": 2.37, "mean_sound_speed_km_per_s": 2.64, "debye_temperature_K": 281, "minimum_lattice_thermal_conductivity_W_per_m_K": 0.65}, "ground_state": {"method": "r²SCAN", "program": "dft", "energy_above_hull_meV_per_atom": 7, "magnetic_order": "none"}, "notes_on_the_results": {"notes": ["The remaining notes are on the crystal's structure and ground state.", "In r²SCAN, a gap as narrow as this crystal's is often half the real one, or less."]}, "run_times": {"this_property": ["r²SCAN relaxation in a fixed cell for the elastic constants, 4 runs (44 atoms, 384 k-points): from 76 s (5 steps) to 4.7 min (6 steps) on 16 vCPUs, summing to 11 min."]}}